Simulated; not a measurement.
{"material": "Pnma YF₃(010) on Fd-3m C(110)", "family": "junctions of semiconductors and insulators", "design": {"substrate": "C", "film": "YF3", "fit": 1}, "method": "One abrupt interface between two stoichiometric slabs in vacuum, at 0 K, with the film strained to the substrate. Indices are on the axes of each space group's standard setting. Each crystal was relaxed beforehand in r²SCAN+rVV10 in VASP. The learned potential PET-MAD ranked its faces and endings, and with D3 chose the arrangement, and but for magnetic metals and some other magnets set the film's thinning and inner displacements and each slab's far face, which DFT holds as they are. r²SCAN+rVV10 in our DFT code (PAW, 480 eV, dipole correction) relaxed up to 6 Å on each side of the interface, and the same atoms of each slab alone, for up to three pairs of endings. The values are those of the pair with the highest work of separation less the cost of its two cuts, which is the potential's less what the bare slabs gain in DFT. A bare slab of diamond, Si, Ge or SiC is then run again, as a single point, from alternating spins on its atoms that lack a fourth neighbour. If that lowers it by over 0.02 J/m², the joined cell is run from the same start. A cell that spin lowers by over 0.005 J/m², and leaves with a force of over 0.3 eV/Å, is relaxed again with it, and each cell's lowest state counts. That is done for the first pair of endings, and for any other that trails it by less than the first's bare slabs gain plus 0.15 J/m², and their ranking then counts each joined cell's gain too. Band edges are those of the unstrained bulk crystals in HSE06, plus any spin–orbit shift, lined up by the atoms' potentials in each slab's middle, and followed to the interface along any field there. The spin–orbit shifts of YF₃ are from r²SCAN in VASP.", "check_against_measurements": {"summary": "The valence offsets were compared with published measurements on 103 pairs, whatever face was measured, and the conduction offsets on 40, many of them derived from measured gaps. They were 0.91 and 0.93 eV off (root mean square). Half of the valence offsets were within 0.38 eV, but 19 missed by over 1 eV, and the worst by 3.9 eV. Sorted afterwards, those with a face that is said to be made neutral by a partly filled plane, or with a warning of a field, did no better than predicting no change, and those with a gap of over 6 eV were about 1.2 eV off. The work and the dipole are unchecked. About a fifth of the library was added after this comparison: most of its magnets, ordered alloys and semimetals, every crystal of over 24 atoms, and those with Pr, Nd or a noble gas.", "properties": {"valence offset": {"bar": "missed, with a mean error in a change of 0.92 eV, against a bar of 0.35 and 1.76 for predicting no change", "least_change_taken_as_resolved": "0.95 eV"}, "conduction offset": {"bar": "missed, with a mean error in a change of 0.70 eV, against a bar of 0.35 and 1.42 for predicting no change", "least_change_taken_as_resolved": "0.95 eV"}}}, "known_limit": "Our DFT code often warns that a k-mesh, which is shifted off Γ, lacks the crystal's symmetry. For 107 bulk crystals with that warning, the HSE06 gaps were within 0.1 eV of VASP's. Its effect on the slabs is untested.", "warnings": ["Nothing tests how far the two crystals would react in time, or whether this interface could be grown. Other faces, endings or oxygen contents can give very different values."], "caution": "Some of these results are doubtful; see the notes after them.", "substrate": {"formula": "C", "space_group": "Fd-3m", "lattice_lengths_A": [3.559, 3.559, 3.559], "face": "(110)", "cells_in_the_ending": 1, "outer_planes_before_relaxing": "C₂, C₂ at 1.3 Å, C₂ at 2.5 Å", "hse06_gap_eV": 5.3, "r2scan_rvv10_gap_without_spin_orbit_coupling_eV": 4.34, "spin_orbit_coupling_included": false, "bare_ionisation_energy_eV": 6.66, "bare_electron_affinity_eV": 1.35}, "film": {"formula": "YF3", "space_group": "Pnma", "lattice_lengths_A": [6.37, 6.835, 4.34], "face": "(010)", "cells_in_the_ending": 1, "outer_planes_before_relaxing": "F₂, Y₂F₂ at 1.3 Å, F₂ at 2.6 Å", "on_the_relaxed_bare_face": "each element's outermost atom lies at a depth of 0.0 Å for F and 1.3 Å for Y", "note": "The lattice lengths are the unstrained crystal's, and the bare levels the strained film's.", "hse06_gap_eV": 10.31, "r2scan_rvv10_gap_without_spin_orbit_coupling_eV": 8.72, "spin_orbit_coupling_included": true, "bare_ionisation_energy_eV": 10.9, "bare_electron_affinity_eV": 0.59}, "fit": "1 cell of YF₃(010) on 3 of C(110), with [001] along [1-1-2], in 26.9 Å² and 120 atoms; the film is strained by +0.4% and −3.2% in the plane and +1.4% along its normal", "values": {"valence_offset_eV": -4.21, "conduction_offset_eV": 0.79, "work_of_separation_J_per_m2": 0.3, "shortest_distance_across_A": 2.79, "interface_dipole_eV": 0.03, "alignment": "straddling (type I), with the lower conduction edge in C and the higher valence edge in C"}, "standard_errors": {}, "definitions": {"valence_offset_eV": "The film's valence edge less the substrate's.", "conduction_offset_eV": "The film's conduction edge less the substrate's.", "work_of_separation_J_per_m2": "The energy to part the interface into two relaxed slabs, with the film still strained.", "shortest_distance_across_A": "The shortest distance between an atom of the substrate and one of the film.", "interface_dipole_eV": "How far joining raises the film's levels against the substrate's, from where a common vacuum level puts them."}, "search": ["the learned potential PET-MAD, with D3's dispersion, relaxed 32 placings, and has a work of separation of 0.34 J/m² for this one", "C ends, before relaxing and in one cell of its face, in C₂, C₂ at 1.3 Å, C₂ at 2.5 Å", "YF₃ ends, before relaxing and in one cell of its face, in F₂, Y₂F₂ at 1.3 Å, F₂ at 2.6 Å", "the far face of C, away from the interface, is capped with hydrogen, which the count of atoms includes"], "other_endings": [], "bonding": "shortest distance across 2.79 Å (F–C, the film's atom first); contacts within 1.17 times their covalent radii and 0.7 Å of both atoms' shortest: none", "structure": {"cell_A": [[2.516, 3.559, 0.0], [-5.033, 3.559, 0.0], [0.0, 0.0, 50.4]], "symbols": "C C C C C C C C C C C C C C C C C C C C C C H H C C C C C C C C C C C C C C C C C C C C C C H H C C C C C C C C C C C C C C C C C C C C C C H H F F Y Y F F F F F F Y Y F F F F F F Y Y F F F F F F Y Y F F F F F F Y Y F F F F F F Y Y F F F F", "substrate_atoms": 72, "positions_from_the_learned_potential_A": [[-1.26, 6.21, 8.36], [-2.52, 5.36, 8.36], [-2.52, 4.44, 9.59], [-1.26, 3.56, 9.59], [-1.26, 6.23, 10.84], [-2.52, 5.34, 10.84], [-2.52, 4.45, 12.1], [-1.26, 3.56, 12.1], [-3.77, 2.67, 13.35], [-2.52, 5.34, 13.35], [-2.52, 4.45, 14.61], [-1.26, 3.56, 14.61], [-3.77, 2.67, 15.87], [-2.52, 5.34, 15.87], [-2.52, 4.45, 17.13], [-1.26, 3.56, 17.13], [-1.26, 6.23, 18.38], [-2.52, 5.34, 18.38], [-2.52, 4.42, 19.67], [-1.26, 3.59, 19.67], [-1.26, 6.1, 20.73], [-2.52, 5.44, 20.74], [-3.78, 3.25, 7.45], [-2.52, 4.76, 7.45], [1.26, 2.65, 8.36], [-0.0, 1.8, 8.36], [-0.0, 0.89, 9.59], [-3.78, 3.56, 9.59], [1.26, 2.67, 10.84], [0.0, 1.78, 10.84], [0.0, 0.89, 12.1], [-3.77, 3.56, 12.1], [1.26, 2.67, 13.35], [0.0, 1.78, 13.35], [-0.0, 0.89, 14.61], [-3.77, 3.56, 14.61], [1.26, 2.67, 15.87], [0.0, 1.78, 15.87], [0.0, 0.89, 17.13], [-3.77, 3.56, 17.13], [1.26, 2.67, 18.39], [-0.0, 1.78, 18.39], [-0.0, 0.86, 19.68], [-3.78, 3.59, 19.67], [1.26, 2.55, 20.77], [-0.0, 1.9, 20.74], [1.26, 3.25, 7.45], [-0.0, 1.2, 7.45], [-1.26, 2.65, 8.36], [-2.52, 1.8, 8.36], [-0.0, 4.44, 9.59], [1.26, 3.56, 9.59], [-1.26, 2.67, 10.84], [0.0, 5.34, 10.84], [0.0, 4.45, 12.1], [1.26, 3.56, 12.1], [-1.26, 2.67, 13.35], [0.0, 5.34, 13.35], [0.0, 4.45, 14.61], [1.26, 3.56, 14.61], [-1.26, 2.67, 15.87], [0.0, 5.34, 15.87], [0.0, 4.45, 17.13], [1.26, 3.56, 17.13], [-1.26, 2.67, 18.38], [-2.52, 1.78, 18.38], [0.0, 4.42, 19.68], [1.26, 3.58, 19.69], [-1.26, 2.57, 20.77], [-2.52, 1.91, 20.71], [-1.26, 3.25, 7.45], [-0.0, 4.76, 7.45], [-2.01, 3.35, 42.95], [1.08, 2.38, 42.95], [-0.2, 3.63, 41.67], [-3.61, 4.14, 41.67], [-1.53, 5.5, 41.72], [-0.79, 1.21, 41.72], [1.13, 2.37, 40.33], [-1.98, 3.3, 40.33], [0.11, 4.47, 39.49], [-4.31, 3.57, 39.49], [1.42, 3.17, 38.18], [-2.65, 2.76, 38.18], [-2.21, 4.97, 38.17], [-0.52, 2.03, 38.17], [-4.31, 3.59, 36.88], [0.08, 4.46, 36.88], [-2.0, 3.27, 36.01], [1.15, 2.4, 36.0], [-0.19, 3.7, 34.71], [-3.67, 4.11, 34.71], [-1.58, 5.45, 34.71], [-0.76, 1.27, 34.71], [1.15, 2.4, 33.41], [-2.0, 3.27, 33.41], [0.09, 4.46, 32.54], [-4.31, 3.59, 32.54], [1.42, 3.17, 31.24], [-2.64, 2.76, 31.24], [-2.21, 4.97, 31.24], [-0.52, 2.03, 31.24], [-4.31, 3.59, 29.95], [0.08, 4.46, 29.95], [-2.0, 3.27, 29.08], [1.15, 2.4, 29.07], [-0.19, 3.69, 27.78], [-3.67, 4.11, 27.78], [-1.58, 5.46, 27.78], [-0.77, 1.28, 27.78], [1.13, 2.39, 26.46], [-2.01, 3.3, 26.46], [0.11, 4.49, 25.62], [-4.33, 3.56, 25.62], [1.43, 3.22, 24.28], [-2.69, 2.73, 24.3], [-2.25, 4.94, 24.21], [-0.51, 2.09, 24.22], [-4.29, 3.6, 23.04], [0.12, 4.46, 23.03]], "relaxed_positions_A": [[-1.26, 6.21, 8.36], [-2.52, 5.36, 8.36], [-2.52, 4.44, 9.59], [-1.26, 3.56, 9.59], [-1.26, 6.23, 10.84], [-2.52, 5.34, 10.84], [-2.52, 4.45, 12.1], [-1.26, 3.56, 12.1], [-3.77, 2.67, 13.35], [-2.52, 5.34, 13.35], [-2.52, 4.45, 14.61], [-1.26, 3.56, 14.61], [-3.77, 2.67, 15.87], [-2.52, 5.34, 15.87], [-2.52, 4.45, 17.13], [-1.26, 3.56, 17.13], [-1.26, 6.23, 18.39], [-2.51, 5.34, 18.38], [-2.52, 4.43, 19.66], [-1.26, 3.59, 19.67], [-1.26, 6.14, 20.77], [-2.52, 5.43, 20.77], [-3.78, 3.25, 7.45], [-2.52, 4.76, 7.45], [1.26, 2.65, 8.36], [-0.0, 1.8, 8.36], [-0.0, 0.89, 9.59], [-3.78, 3.56, 9.59], [1.26, 2.67, 10.84], [0.0, 1.78, 10.84], [0.0, 0.89, 12.1], [-3.77, 3.56, 12.1], [1.26, 2.67, 13.35], [0.0, 1.78, 13.35], [0.0, 0.89, 14.61], [-3.77, 3.56, 14.61], [1.26, 2.67, 15.87], [0.0, 1.78, 15.87], [0.0, 0.89, 17.13], [-3.77, 3.56, 17.13], [1.26, 2.67, 18.39], [0.0, 1.79, 18.38], [0.0, 0.87, 19.67], [-3.77, 3.59, 19.67], [1.26, 2.58, 20.78], [-0.0, 1.88, 20.77], [1.26, 3.25, 7.45], [-0.0, 1.2, 7.45], [-1.26, 2.65, 8.36], [-2.52, 1.8, 8.36], [-0.0, 4.44, 9.59], [1.26, 3.56, 9.59], [-1.26, 2.67, 10.84], [0.0, 5.34, 10.84], [0.0, 4.45, 12.1], [1.26, 3.56, 12.1], [-1.26, 2.67, 13.35], [0.0, 5.34, 13.35], [0.0, 4.45, 14.61], [1.26, 3.56, 14.61], [-1.26, 2.67, 15.87], [0.0, 5.34, 15.87], [0.0, 4.45, 17.13], [1.26, 3.56, 17.13], [-1.26, 2.67, 18.39], [-2.52, 1.78, 18.38], [0.0, 4.42, 19.67], [1.26, 3.59, 19.67], [-1.26, 2.59, 20.78], [-2.52, 1.88, 20.76], [-1.26, 3.25, 7.45], [-0.0, 4.76, 7.45], [-1.96, 3.33, 43.26], [1.12, 2.35, 43.26], [-0.16, 3.6, 41.98], [-3.57, 4.12, 41.97], [-1.49, 5.48, 42.03], [-0.75, 1.19, 42.03], [1.17, 2.35, 40.64], [-1.94, 3.28, 40.64], [0.15, 4.45, 39.8], [-4.26, 3.55, 39.8], [1.47, 3.15, 38.49], [-2.6, 2.74, 38.49], [-2.17, 4.95, 38.48], [-0.47, 2.01, 38.48], [-4.26, 3.57, 37.19], [0.13, 4.44, 37.19], [-1.96, 3.25, 36.32], [1.2, 2.38, 36.31], [-0.14, 3.68, 35.02], [-3.62, 4.09, 35.02], [-1.54, 5.43, 35.02], [-0.72, 1.25, 35.02], [1.2, 2.38, 33.72], [-1.96, 3.25, 33.72], [0.13, 4.44, 32.85], [-4.26, 3.57, 32.85], [1.47, 3.15, 31.55], [-2.6, 2.74, 31.55], [-2.17, 4.95, 31.55], [-0.47, 2.01, 31.55], [-4.26, 3.57, 30.26], [0.13, 4.44, 30.26], [-1.96, 3.25, 29.39], [1.2, 2.38, 29.38], [-0.14, 3.66, 28.09], [-3.62, 4.09, 28.09], [-1.53, 5.44, 28.1], [-0.72, 1.25, 28.1], [1.17, 2.37, 26.77], [-1.96, 3.28, 26.78], [0.15, 4.48, 25.95], [-4.28, 3.54, 25.95], [1.48, 3.22, 24.62], [-2.66, 2.71, 24.62], [-2.22, 4.91, 24.56], [-0.46, 2.08, 24.57], [-4.26, 3.54, 23.37], [0.18, 4.46, 23.36]], "largest_force_eV_per_A": 0.19}, "spins_of_the_dangling_bonds": ["from a start with alternating spins, and in our DFT code's spheres, the 6 atoms with dangling bonds on C's joining face keep 0.26 µB, of both signs, when it's bare, and 0.25 to 0.26 µB, of both signs, in the joined cell", "spin on the dangling bonds of its joining face lowers C's bare slab by 0.31 J/m², once it's relaxed again", "starting the dangling bonds with spin lowers the joined cell by 0.28 J/m², once it's relaxed again"], "notes_on_the_results": {"warnings": ["Alone, the slab of C has states deep in its gap, as a face that isn't fully reconstructed does. Its bare levels, the dipole and the work may therefore be far from a real surface's, and so may the line-up where the crystals hardly bond.", "The dangling bonds' spins were started only in the collinear ways that the method names, on structures that were found without them. r²SCAN often favours magnetism too much, and the real face may have none."]}, "run_times": ["structure search with the learned potential PET-MAD and D3 (120 atoms): 488 s on 16 vCPUs (Intel Xeon).", "r²SCAN+rVV10 potentials and edges of a bulk crystal in our DFT code, 2 runs (2 to 16 atoms): 5 to 7 s each on 16 vCPUs (AMD EPYC).", "HSE06 band edges of a bulk crystal in our DFT code, 2 runs (2 to 16 atoms): 4 to 9 s each on 16 vCPUs (AMD EPYC, Intel Xeon).", "r²SCAN+rVV10 relaxation of a slab in our DFT code, 3 runs (48 to 120 atoms): 33 to 499 s each on 16 vCPUs (AMD EPYC, Intel Xeon).", "r²SCAN+rVV10 single point of a slab in our DFT code, 3 runs (48 to 120 atoms): 24 to 88 s each on 16 vCPUs (AMD EPYC, Intel Xeon).", "r²SCAN+rVV10 single point of a slab, from further starts of its spins, in our DFT code, 4 runs (72 to 120 atoms): 44 to 472 s each on 16 vCPUs (Intel Xeon).", "r²SCAN+rVV10 relaxation of a slab, from further starts of its spins, in our DFT code, 4 runs (72 to 120 atoms): 475 to 1,843 s each on 16 vCPUs (Intel Xeon).", "HSE06 band edges of C, at listed points and over the zone, in our DFT code (2 atoms): 6 s on 16 vCPUs (AMD EPYC).", "HSE06 band edges of YF₃, at listed points and over the zone, in our DFT code (16 atoms): 12 s on 16 vCPUs (AMD EPYC)."]}